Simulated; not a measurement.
{"reaction": "TiCl4 + SiH4 → Ti(SiH3)Cl3 + HCl", "what": "Silylation in the gas: the SiH3 of SiH4 takes the place of Cl on Ti, and that leaves with its H.", "about": "One reaction of two uncharged molecules in the gas. The first is a precursor for atomic layer or chemical vapour deposition, a fragment of one or the product of its earlier exchanges, and the other a co-reactant, etchant, by-product or radical that it may meet. Such reactions run where doses overlap, and are only analogues of those on a surface. The reaction was listed by rule, so the same pair may react faster in another way, and its molecules may never have been made. Each is taken as a monomer, though some, such as BH3 and many of Al's, dimerise. Formulas show which atoms are joined, and no multiple bonds.", "method": {"program": "PySCF 2.15.1, in Gaussian basis sets with density fitting. Elements beyond Kr have scalar-relativistic core potentials, and lighter ones no relativity.", "search": "The learned potential OrbMol-v2 searched each molecule's shapes, conformers and spins. It sought the path from random guesses with the bonds half made, and by drawing the free molecules together, and followed each saddle down on both sides. Isomers of one complex are taken to interconvert freely.", "structures": "The lowest few forms of each molecule and the lowest path's saddles were relaxed in ωB97X-D3(BJ), in def2-TZVP with def2-SVP on C and H. So were that path's intermediates, and the reactants' complex and the deepest one where the potential binds them by over 34 kJ/mol, in one whole spin. That functional also gave the harmonic vibrations (by finite differences), the dipoles, the Mayer bond orders and the Hirshfeld charges, whose free atoms are spherical, spin-restricted Hartree–Fock ones.", "energies": "Single points on those structures in def2-TZVPD, with no counterpoise correction. ωB97M-V is the main method, and each molecule has the spin that is lowest in it. Open shells are unrestricted, and so is a singlet saddle, pair's complex or molecule with a partly filled d shell, where ωB97X-D3(BJ) finds that lower. Those states were tested for stability only in that functional, from which the others start. The d⁰ molecules of Cr, Ru and Os were tested too, unless a doubt says otherwise, but are taken as open shells only where all four functionals prefer that by 8 kJ/mol or more, since exact exchange favours it. Other singlet molecules are restricted and untested. r²SCAN has no exact exchange, and usually puts barriers too low. Spin–orbit coupling is left out, but for the levels of free O, OH and halogen atoms, which are from separate first-order PBE0 runs in our DFT code.", "CCSD(T)": "On restricted Hartree–Fock orbitals with a frozen core, in def2-TZVPP, plus MP2's change on going to def2-QZVPP. It isn't extrapolated to a complete basis. Transition metals' outer s and p shells, and the d shells of Ga to Br and In to I, are correlated in these valence bases with no counterpoise correction, which overbinds their saddles and complexes (by up to 26 kJ/mol, or 39%, in a few tests in MP2).", "thermal_terms": "Ideal gases at 1 bar, of rigid rotors with unscaled harmonic vibrations, each in one conformer. The entropy of modes under about 100 cm⁻¹ is damped by Grimme's formula. All the methods share these terms.", "rates": "Transition-state theory from the free reactants over each saddle, with Eckart's tunnelling. That is in series with their meeting, as hard spheres 5 Å across, and with the products' parting, by detailed balance with such a meeting (or for a single product, with its falling apart at kT/h). They're forward rates, in the limit of high pressure, with any complex in a steady state. An error of 10 kJ/mol changes one eightfold at 300 °C. The shared entropies' error can be tenfold too, and isn't in the spread."}, "known_errors": ["Against measurements on small molecules, ωB97M-V missed three of our five marks. Its reaction enthalpies are off by 7 kJ/mol on average (8%) in 27 cases with no transition metal, which passed, and by 20 (24%) in 14 with one, which missed. Its 16 rates of abstraction are off threefold on average, which passed. Its 12 other rates are off twentyfold, and their changes between like cases by 106%, which missed. The worst are its only two of transition metals: Ti(NMe2)4 with NH3 is ten million times too slow, for no known reason, and Fe(CO)4 with H2, which changes spin, 20,000 times too fast. Its 20 activation energies are off by 7 kJ/mol (42%), which missed. In that order CCSD(T), which lacks that Ti case, is off by 6%, 16%, elevenfold, eightfold and 21%. Four more cases have no calculated rate. Nearly all the rates are of silanes and germanes, and none is of Mo, W, Ru, Rh or Ir, nor of an exchange between centres, a silylation, an addition to an oxo or a transfer of O.", "In 47 random cases with a rate, most of them small, a separate search from other random starts gave one over ten times higher in 1 (2%), by 300,000 times, and over ten times lower in 2.", "DFT refines only the potential's lowest saddle for a stage, unless that fails. "], "molecules": {"TiCl4": {"spin": "singlet", "reacting_bonds": ["Ti–Cl 2.16 Å, order 1.20"], "dipole_D": 0.0, "symmetry_number": 12}, "SiH4": {"spin": "singlet", "reacting_bonds": ["H–Si 1.48 Å, order 0.96"], "dipole_D": 0.0, "symmetry_number": 12}, "Ti(SiH3)Cl3": {"spin": "singlet", "reacting_bonds": ["Ti–Si 2.51 Å, order 0.97"], "dipole_D": 0.35, "symmetry_number": 3}, "HCl": {"spin": "singlet", "reacting_bonds": ["H–Cl 1.28 Å, order 0.99"], "dipole_D": 1.26, "symmetry_number": 1}}, "reaction_enthalpy_at_298_K_kJ_mol": {"ωB97M-V": 146.4, "PW6B95-D3(BJ)": 154.2, "PBE0-D3(BJ)": 150.9, "r²SCAN-D4": 171.8, "CCSD(T)": 155.8, "range": "25.4 kJ/mol, 16% of their mean size", "signs": "agree"}, "of_which_zero_point_kJ_mol": -3.9, "reaction_entropy_at_298_K_J_mol_K": 23.3, "ωB97M-V_reaction_free_energy_at_1_bar_kJ_mol": {"100 °C": 138.2, "200 °C": 136.3, "300 °C": 134.4, "400 °C": 132.4}, "paths": [{"whole_spin": "singlet", "tries": 192, "path": "The lowest found. A lower one may exist.", "stages": [{"saddle_between": "the reactants' complex and the products' complex, by descents in DFT", "imaginary_mode_cm-1": "467i", "enthalpy_over_the_free_reactants_at_298_K_kJ_mol": {"ωB97M-V": 190.2, "PW6B95-D3(BJ)": 182.2, "PBE0-D3(BJ)": 168.8, "r²SCAN-D4": 179.6, "CCSD(T)": 195.0, "range": "26.2 kJ/mol, 14% of their mean size", "signs": "agree"}, "of_which_zero_point_kJ_mol": -2.3, "entropy_at_298_K_J_mol_K": -126.9, "parting": ["Ti–Cl 2.52 Å, order 0.58", "H–Si 1.97 Å, order 0.17"], "forming": ["Ti–Si 2.66 Å, order 0.77", "H–Cl 1.42 Å, order 0.60"], "other_bonds_between_the_two": ["Ti–H 2.05 Å, order 0.15"], "charge_on_the_first_reactants_atoms_e": -0.08, "structure_Å": "Ti 0.00 0.00 0.00; Cl -1.45 -0.15 1.62; Cl 2.04 0.68 0.33; Cl -0.73 2.37 -0.45; Cl 0.32 -2.12 -0.48; Si -0.83 -0.31 -2.51; H -1.90 -1.32 -2.43; H -0.81 1.29 -1.37; H -1.37 0.87 -3.25; H 0.38 -0.77 -3.23"}]}], "rates": {"°C": [100, 200, 300, 400], "log10_rate_constant_cm3_per_molecule_and_s": {"ωB97M-V": [-39.6, -33.8, -30.0, -27.3], "PW6B95-D3(BJ)": [-38.5, -33.0, -29.3, -26.7], "PBE0-D3(BJ)": [-36.6, -31.5, -28.1, -25.6], "r²SCAN-D4": [-38.1, -32.7, -29.1, -26.5], "CCSD(T)": [-40.3, -34.4, -30.5, -27.7], "range": [3.7, 2.9, 2.4, 2.1]}, "ωB97M-V_log10_chance_per_collision": [-30.3, -24.5, -20.7, -18.1], "ωB97M-V_limited_at_300_°C_by": "a saddle", "ωB97M-V_tunnelling_factor_at_the_highest_saddle": [1.2, 1.1, 1.1, 1.0]}, "run_times": ["search over shapes, conformers and spins, with the learned potential OrbMol-v2, 4 runs (2 to 8 atoms): 10 to 35 s each on 4 vCPUs (AMD EPYC, Intel Xeon).", "ωB97X-D3(BJ) relaxations and vibrations, and single points in four functionals, in PySCF, 2 runs (5 to 8 atoms): 186 to 225 s each on 8 vCPUs (AMD EPYC).", "ωB97X-D3(BJ) relaxations and vibrations, and single points in four functionals, in PySCF, 2 runs (2 to 5 atoms): 8 to 24 s each on 4 vCPUs (AMD EPYC).", "search for a reaction's path, with the learned potential OrbMol-v2, 2 runs (10 atoms): 194 to 423 s each on 16 vCPUs (AMD EPYC).", "ωB97X-D3(BJ) saddle search and vibrations, and single points in four functionals, in PySCF (10 atoms): 1,343 s on 8 vCPUs (Intel Xeon).", "CCSD(T) in a triple-zeta basis, and MP2 in that and a quadruple-zeta one, in PySCF (10 atoms): 1,431 s on 16 vCPUs (AMD EPYC).", "CCSD(T) in a triple-zeta basis, and MP2 in that and a quadruple-zeta one, in PySCF, 2 runs (5 to 8 atoms): 423 to 924 s each on 8 vCPUs (AMD EPYC).", "CCSD(T) in a triple-zeta basis, and MP2 in that and a quadruple-zeta one, in PySCF, 2 runs (2 to 5 atoms): 4 to 38 s each on 4 vCPUs (AMD EPYC)."]}